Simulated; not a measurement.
{"formula": "K2Y4Cu4S9", "space_group": "C2/m", "property": "effective masses", "method": {"name": "r²SCAN without spin–orbit coupling or phonons, as the bare bands' conductivity masses, averaged over each edge's carriers at 300 K", "program": "The DFT code and BoltzTraP2 26.3.1"}, "notes": ["A carrier's mass is the harmonic mean over directions.", "The distance to the next band is the least at one k-point, among the states within 0.1 eV of the edge.", "Values are capped at 50 mₑ. A heavier mass is only rough, and the interpolation's noise can make it far too light.", "Coordinates of k are in the reciprocal axes of the conventional cell.", "The remaining notes are on the crystal's structure and ground state.", "r²SCAN puts Cu's and Ag's filled d levels too high, so such a compound's gap is typically 0.6 to 1.1 eV too narrow, and can close."], "caution": "Some of these results are doubtful; see the notes after them.", "structure": {"cell": {"a": 13.697, "b": 3.939, "c": 15.871, "beta": 109.64}, "sites": [["K", "4i", 0.0281, 0, 0.7687], ["Y", "4i", 0.234, 0, 0.6047], ["Y", "4i", 0.3451, 0, 0.9459], ["Cu", "4i", 0.2462, 0, 0.2285], ["Cu", "4i", 0.4323, 0, 0.5396], ["S", "2a", 0, 0, 0], ["S", "4i", 0.1363, 0, 0.425], ["S", "4i", 0.3005, 0, 0.1039], ["S", "4i", 0.3486, 0, 0.7785], ["S", "4i", 0.3904, 0, 0.3732]], "relaxed_in": "r²SCAN", "starting_structure": "a guess, made by putting other elements into another crystal's structure, and relaxing or resizing it with learned potentials"}, "values": {"electron_mass_mₑ": 0.73, "electron_masses_by_direction_mₑ": {"along b": 0.32, "along a": 1.0, "normal to the ab plane": "over 50"}, "electron_density_of_states_mass_mₑ": 1.3, "effective_density_of_conduction_states_at_300_K_per_cm3": 3.5e+19, "conduction_bottom_at": "zone-boundary point k = (1, 0, 0)", "distance_to_the_next_conduction_band_eV": 0.7, "hole_mass_mₑ": 1.2, "hole_masses_by_direction_mₑ": {"along b": 0.59, "at 7° from [10−1]": 2.0, "at 2° from [101]": 2.7}, "hole_density_of_states_mass_mₑ": 1.4, "effective_density_of_valence_states_at_300_K_per_cm3": 4e+19, "valence_top_at": "Γ", "distance_to_the_next_valence_band_eV": 0.0}, "ground_state": {"method": "r²SCAN", "program": "dft", "energy_above_hull_meV_per_atom": 4, "magnetic_order": "none"}, "notes_on_the_results": {"notes": ["Electrons, whose edge lies at the zone-boundary point k = (1, 0, 0): 0.32 mₑ along b, 1.03 along a and 110 normal to the ab plane, with a harmonic mean of 0.73. Their density-of-states mass, with all bands and valleys, is 1.26 mₑ. At the edge's own wavevector, the next band lies 0.79 eV higher. Among the states within 0.1 eV of the edge, that vertical distance falls to about 0.70 eV.", "The gap of these bands, 1.06 eV, is well under HSE06's with spin–orbit coupling, 1.82, so their edges may be other states than the real ones, or have other shapes."], "on_the_method": {"known_error": "These bands' gap is far from HSE06's, which our tests don't cover, and a light band's mass can then be off by a factor of two or more."}}, "run_times": {"this_property": ["r²SCAN single point with band energies, 6 runs (19 atoms, 36 k-points): from 8 s (bands at 43 k-points) to 37 s (bands at 320 k-points) on 16 vCPUs, summing to 2.1 min.", "BoltzTraP2, band interpolation and Boltzmann transport (19 atoms, 8 bands, 464 irreducible k-points): 14 s on 4 vCPUs (AMD EPYC).", "Together these used 35 vCPU-minutes."]}}